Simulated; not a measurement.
{"formula": "Fr2Te", "space_group": "Fm-3m", "property": "relaxed structure and formation energy", "method": {"name": "r²SCAN+rVV10", "program": "dft", "known_error": "On compounds with a large volume per atom in our tests, it missed measured formation enthalpies by 0.06 eV per atom and volumes by 1.7% on average."}, "notes": ["A learned potential took the relaxation's first steps, and DFT finished it. No distortion of lower symmetry was looked for, except any that an order of spins or orbitals brings, so the crystal may be unstable against one.", "The values with spin–orbit coupling rest on a further run, with no atom moved. All the others leave it out.", "The hull is built from a list of measured and predicted phases of these elements, in the same method. Most of those were relaxed by a learned potential and then loosely by DFT, which in a few left the potential's cell as it was.", "Nearly all the compounds of Fr from which the hull is built are copies of like elements' compounds, so a missing competing phase is likelier than usual.", "Francium has no stable isotope, so this crystal is radioactive.", "The gap in r²SCAN+rVV10 is typically 20 to 30% too narrow, by our tests."], "values": {"formation_energy_eV_per_atom": -1.153, "energy_above_hull_meV_per_atom": 24, "band_gap_eV": 1.61, "gap_is_direct": false, "least_direct_gap_eV": 2.14, "density_g_per_cm3": 5.23, "volume_Å3_per_atom": 60.75, "magnetic_order": "none", "formation_energy_with_spin_orbit_eV_per_atom": -1.159, "band_gap_with_spin_orbit_eV": 1.53, "least_direct_gap_with_spin_orbit_eV": 1.95, "dimensions_of_bonding": 3, "is_polar": false, "nearest_neighbours_Å": {"Fr–Te": 3.9}, "neighbours": {"Fr": "4 Te at 3.90 Å [FrTe₄ tetrahedron]", "Te": "8 Fr at 3.90 Å [TeFr₈ cube]"}, "lowest_mixture_of_other_formulas": [{"formula": "Fr5Te3", "space_group": "I4/m", "share_of_atoms": 0.889, "formation_energy_eV_per_atom": -1.146, "structure_is_by_analogy": true}, {"formula": "Fr", "share_of_atoms": 0.111}], "energy_above_that_mixture_meV_per_atom": -134}, "structure": {"cell": {"a": 9}, "sites": [["Fr", "8c", 0.25, 0.25, 0.25], ["Te", "4a", 0, 0, 0]], "relaxed_in": "r²SCAN+rVV10", "before_relaxation": {"source": "a guess, made by putting other elements into another crystal's structure, with its cell estimated from like compounds, by learned potentials and a fit to DFT's volumes", "space_group": "Fm-3m", "cell": {"a": 9.044}, "sites": [["Fr", "8c", 0.25, 0.25, 0.25], ["Te", "4a", 0, 0, 0]]}}, "notes_on_the_results": {"notes": ["The formation energy is relative to bcc Fr (a calculated form, as the solid has never been made) and trigonal Te.", "The crystal lies 24 meV per atom above another structure of this formula, one built by analogy with a form of Cs₂Se, in space group Pnma. That structure has a formation energy of −1.177 eV per atom and 53.1 Å³ per atom, and is listed with 12 atoms in its primitive cell. On its own mesh of k-points, that structure's gap is 1.8 eV in r²SCAN+rVV10.", "The relaxed crystal is itself among the listed phases, one built by analogy with a form of Cs₂Se.", "No moments survive from a start with parallel spins.", "The band gap is indirect, from X to Γ. The least direct gap lies at Γ."]}, "run_times": {"relaxation_and_ground_state": ["The learned potential PET-MAD, first guess at the structure, which DFT may not use (3 atoms): 11 s on 4 vCPUs (AMD EPYC).", "r²SCAN+rVV10 single point, 2 runs (3 atoms): 8 s (3×3×3 k-mesh) and 21 s (4×4×4 k-mesh, spin-polarised) on 4 vCPUs (AMD EPYC).", "r²SCAN+rVV10 relaxation, 2 runs (3 atoms): 20 s (6×6×6 k-mesh, 2 steps) and 25 s (4×4×4 k-mesh, 4 steps) on 4 vCPUs (AMD EPYC).", "r²SCAN+rVV10 single point with band energies, 2 runs (3 atoms, 4×4×4 k-mesh): 8 s (bands at 11 k-points) and 11 s (bands at 32 k-points) on 4 vCPUs (AMD EPYC).", "r²SCAN+rVV10+SOC single point with band energies (3 atoms, 3×3×3 k-mesh, bands at 7 k-points): 30 s on 4 vCPUs (AMD EPYC).", "Together these used 8.9 vCPU-minutes."]}}